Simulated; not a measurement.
{"reaction": "SiH2I2 + HBr → SiH2BrI + HI", "what": "Protolysis in the gas: the Br of HBr takes the place of I on Si, and that leaves with its H.", "about": "One reaction of two uncharged molecules in the gas. The first is a precursor for atomic layer or chemical vapour deposition, a fragment of one or the product of its earlier exchanges, and the other a co-reactant, etchant, by-product or radical that it may meet. Such reactions run where doses overlap, and are only analogues of those on a surface. The reaction was listed by rule, so the same pair may react faster in another way, and its molecules may never have been made. Each is taken as a monomer, though some, such as BH3 and many of Al's, dimerise. Formulas show which atoms are joined, and no multiple bonds.", "method": {"program": "PySCF 2.15.1, in Gaussian basis sets with density fitting. Elements beyond Kr have scalar-relativistic core potentials, and lighter ones no relativity.", "search": "The learned potential OrbMol-v2 searched each molecule's shapes, conformers and spins. It sought the path from random guesses with the bonds half made, and by drawing the free molecules together, and followed each saddle down on both sides. Isomers of one complex are taken to interconvert freely.", "structures": "The lowest few forms of each molecule and the lowest path's saddles were relaxed in ωB97X-D3(BJ), in def2-TZVP with def2-SVP on C and H. So were that path's intermediates, and the reactants' complex and the deepest one where the potential binds them by over 34 kJ/mol, in one whole spin. That functional also gave the harmonic vibrations (by finite differences), the dipoles, the Mayer bond orders and the Hirshfeld charges, whose free atoms are spherical, spin-restricted Hartree–Fock ones.", "energies": "Single points on those structures in def2-TZVPD, with no counterpoise correction. ωB97M-V is the main method, and each molecule has the spin that is lowest in it. Open shells are unrestricted, and so is a singlet saddle, pair's complex or molecule with a partly filled d shell, where ωB97X-D3(BJ) finds that lower. Those states were tested for stability only in that functional, from which the others start. The d⁰ molecules of Cr, Ru and Os were tested too, unless a doubt says otherwise, but are taken as open shells only where all four functionals prefer that by 8 kJ/mol or more, since exact exchange favours it. Other singlet molecules are restricted and untested. r²SCAN has no exact exchange, and usually puts barriers too low. Spin–orbit coupling is left out, but for the levels of free O, OH and halogen atoms, which are from separate first-order PBE0 runs in our DFT code.", "CCSD(T)": "On restricted Hartree–Fock orbitals with a frozen core, in def2-TZVPP, plus MP2's change on going to def2-QZVPP. It isn't extrapolated to a complete basis. Transition metals' outer s and p shells, and the d shells of Ga to Br and In to I, are correlated in these valence bases with no counterpoise correction, which overbinds their saddles and complexes (by up to 26 kJ/mol, or 39%, in a few tests in MP2).", "thermal_terms": "Ideal gases at 1 bar, of rigid rotors with unscaled harmonic vibrations, each in one conformer. The entropy of modes under about 100 cm⁻¹ is damped by Grimme's formula. All the methods share these terms.", "rates": "Transition-state theory from the free reactants over each saddle, with Eckart's tunnelling. That is in series with their meeting, as hard spheres 5 Å across, and with the products' parting, by detailed balance with such a meeting (or for a single product, with its falling apart at kT/h). They're forward rates, in the limit of high pressure, with any complex in a steady state. An error of 10 kJ/mol changes one eightfold at 300 °C. The shared entropies' error can be tenfold too, and isn't in the spread."}, "known_errors": ["Against measurements on small molecules, ωB97M-V missed three of our five marks. Its reaction enthalpies are off by 7 kJ/mol on average (8%) in 27 cases with no transition metal, which passed, and by 20 (24%) in 14 with one, which missed. Its 16 rates of abstraction are off threefold on average, which passed. Its 12 other rates are off twentyfold, and their changes between like cases by 106%, which missed. The worst are its only two of transition metals: Ti(NMe2)4 with NH3 is ten million times too slow, for no known reason, and Fe(CO)4 with H2, which changes spin, 20,000 times too fast. Its 20 activation energies are off by 7 kJ/mol (42%), which missed. In that order CCSD(T), which lacks that Ti case, is off by 6%, 16%, elevenfold, eightfold and 21%. Four more cases have no calculated rate. Nearly all the rates are of silanes and germanes, and none is of Mo, W, Ru, Rh or Ir, nor of an exchange between centres, a silylation, an addition to an oxo or a transfer of O.", "In 47 random cases with a rate, most of them small, a separate search from other random starts gave one over ten times higher in 1 (2%), by 300,000 times, and over ten times lower in 2.", "DFT refines only the potential's lowest saddle for a stage, unless that fails. "], "molecules": {"SiH2I2": {"spin": "singlet", "reacting_bonds": ["Si–I 2.41 Å, order 1.18"], "charges_e": ["Si +0.24"], "dipole_D": 0.84, "symmetry_number": 2}, "HBr": {"spin": "singlet", "reacting_bonds": ["H–Br 1.42 Å, order 0.99"], "dipole_D": 0.95, "symmetry_number": 1}, "SiH2BrI": {"spin": "singlet", "reacting_bonds": ["Si–Br 2.20 Å, order 1.17"], "charges_e": ["Si +0.27"], "dipole_D": 1.02, "symmetry_number": 1}, "HI": {"spin": "singlet", "reacting_bonds": ["H–I 1.61 Å, order 0.99"], "dipole_D": 0.51, "symmetry_number": 1}}, "reaction_enthalpy_at_298_K_kJ_mol": {"ωB97M-V": -11.1, "PW6B95-D3(BJ)": -8.6, "PBE0-D3(BJ)": -7.1, "r²SCAN-D4": -9.7, "CCSD(T)": -8.7, "range": "4.0 kJ/mol, 44% of their mean size", "signs": "agree"}, "of_which_zero_point_kJ_mol": -0.9, "reaction_entropy_at_298_K_J_mol_K": 6.3, "ωB97M-V_reaction_free_energy_at_1_bar_kJ_mol": {"100 °C": -13.5, "200 °C": -14.2, "300 °C": -14.9, "400 °C": -15.6}, "paths": [{"whole_spin": "singlet", "tries": 192, "path": "The lowest found. A lower one may exist.", "stages": [{"saddle_between": "the reactants' complex and the products' complex, by descents in DFT", "imaginary_mode_cm-1": "291i", "enthalpy_over_the_free_reactants_at_298_K_kJ_mol": {"ωB97M-V": 144.8, "PW6B95-D3(BJ)": 134.6, "PBE0-D3(BJ)": 125.9, "r²SCAN-D4": 127.7, "CCSD(T)": 147.4, "range": "21.5 kJ/mol, 16% of their mean size", "signs": "agree"}, "of_which_zero_point_kJ_mol": -0.1, "entropy_at_298_K_J_mol_K": -135.7, "parting": ["Si–I 2.71 Å, order 0.75", "H–Br 1.49 Å, order 0.78"], "forming": ["Si–Br 2.47 Å, order 0.66", "H–I 2.28 Å, order 0.20"], "charge_on_the_first_reactants_atoms_e": -0.25, "structure_Å": "I 0.00 0.00 0.00; Si 0.63 0.19 2.62; H -0.80 0.13 2.94; H 1.53 -0.96 2.46; I 1.43 0.88 4.91; Br 1.49 2.38 1.86; H 1.02 1.97 0.51"}]}], "rates": {"°C": [100, 200, 300, 400], "log10_rate_constant_cm3_per_molecule_and_s": {"ωB97M-V": [-33.8, -29.3, -26.4, -24.4], "PW6B95-D3(BJ)": [-32.4, -28.2, -25.5, -23.6], "PBE0-D3(BJ)": [-31.1, -27.3, -24.7, -22.9], "r²SCAN-D4": [-31.4, -27.5, -24.9, -23.0], "CCSD(T)": [-34.1, -29.6, -26.7, -24.6], "range": [3.0, 2.3, 2.0, 1.7]}, "ωB97M-V_log10_chance_per_collision": [-24.2, -19.8, -17.0, -14.9], "ωB97M-V_limited_at_300_°C_by": "a saddle", "ωB97M-V_tunnelling_factor_at_the_highest_saddle": [1.1, 1.0, 1.0, 1.0]}, "run_times": ["search over shapes, conformers and spins, with the learned potential OrbMol-v2, 4 runs (2 to 5 atoms): 7 to 14 s each on 4 vCPUs (AMD EPYC, Intel Xeon).", "ωB97X-D3(BJ) relaxations and vibrations, and single points in four functionals, in PySCF, 4 runs (2 to 5 atoms): 10 to 175 s each on 4 vCPUs (AMD EPYC).", "search for a reaction's path, with the learned potential OrbMol-v2, 2 runs (7 atoms): 121 to 251 s each on 16 vCPUs (AMD EPYC).", "ωB97X-D3(BJ) saddle search and vibrations, and single points in four functionals, in PySCF (7 atoms): 1,031 s on 8 vCPUs (AMD EPYC).", "CCSD(T) in a triple-zeta basis, and MP2 in that and a quadruple-zeta one, in PySCF (7 atoms): 601 s on 16 vCPUs (Intel Xeon).", "CCSD(T) in a triple-zeta basis, and MP2 in that and a quadruple-zeta one, in PySCF, 2 runs (5 atoms): 105 to 122 s each on 8 vCPUs (AMD EPYC).", "CCSD(T) in a triple-zeta basis, and MP2 in that and a quadruple-zeta one, in PySCF, 2 runs (2 atoms): 5 to 6 s each on 4 vCPUs (AMD EPYC)."]}